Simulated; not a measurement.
{"formula": "Ba3SnO", "space_group": "Imma", "property": "Bader charges", "method": {"name": "r²SCAN+rVV10, with Bader's analysis of the density", "program": "our DFT code", "known_error": "In our tests on over 100 crystals, our DFT code's and VASP's mean charges of an element differed by 0.01 e in the median, and by about 0.3 e at most, in perchlorates, where our DFT code's match a calculation with all the electrons."}, "notes": ["A Bader charge is not an oxidation state: in a salt it's usually smaller, and in an alloy it also counts how the atoms share the space.", "Our own script averages the atoms' charges, and gives any maximum of the density on a bond between two like atoms of a non-metal or metalloid to those atoms.", "Electrons between the atoms, as in an electride, count as an atom's unless the density has a maximum there.", "The values leave out spin–orbit coupling."], "caution": "The crystal's structure or ground state is in some doubt; see the notes after the results.", "structure": {"cell": {"a": 7.686, "b": 10.868, "c": 7.695}, "sites": [["Ba", "4e", 0, 0.25, 0.0211], ["Ba", "8g", 0.25, 0.5106, 0.25], ["Sn", "4e", 0, 0.25, 0.5002], ["O", "4a", 0, 0, 0]], "relaxed_in": "r²SCAN+rVV10", "starting_structure": "a guess, made by putting other elements into another crystal's structure, and relaxing or resizing it with learned potentials"}, "values": {"mean_charges_e": {"Ba": 1.22, "Sn": -2.16, "O": -1.49}, "mean_basin_volumes_Å3": {"Ba": 28.9, "Sn": 57.6, "O": 16.2}}, "ground_state": {"method": "r²SCAN+rVV10", "program": "our DFT code", "energy_above_hull_meV_per_atom": 0, "magnetic_order": "none"}, "notes_on_the_results": {"notes": ["The remaining notes are on the crystal's structure and ground state.", "The crystal's relaxation began in space group Pnma with 20 atoms in the primitive cell, and ended within 0.03 Å of the higher symmetry of space group Imma.", "The ground state's bands, in r²SCAN+rVV10, touch or overlap only slightly, and that functional can close a real gap."]}, "run_times": {"this_property": ["Our DFT code, r²SCAN+rVV10 single point with Bader charges (10 atoms, 300 k-points): 13 s on 16 vCPUs (AMD EPYC)."]}}